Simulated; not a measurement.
{"series": "Reactions with PH3 in the gas: protolysis, by its H–PH2, at a precursor's EtCp", "what_changes": "the precursor, which may be a fragment of one or the product of its earlier exchanges, and may never have been made", "about": "These values are gathered from the members' own records, and the series may have further members that aren't given here. A pair of members is compared in the methods that have both. The methods disagree on it if two put it in opposite orders, each by more than any stated margin, and it's otherwise too close to tell if one is within that margin. Signs are counted likewise. A percentage is null where the mean size is within the margin. Agreement between methods doesn't show that they're right.", "quantities": [{"quantity": "the reaction's enthalpy at 298 K, in kJ/mol", "methods_and_checks": ["Single points in def2-TZVPD in PySCF, on ωB97X-D3(BJ) structures (or in a few cases ωB97X-V's) that the learned potential OrbMol-v2 proposed, with harmonic thermal terms. Each is one reaction of free molecules in the gas, which was listed by rule, and the pair may react faster in another way. Against measurements on small molecules, ωB97M-V missed three of our five marks. Its reaction enthalpies are off by 7 kJ/mol on average (8%) in 27 cases with no transition metal, which passed, and by 20 (24%) in 14 with one, which missed. Its 16 rates of abstraction are off threefold on average, which passed. Its 12 other rates are off twentyfold, and their changes between like cases by 106%, which missed. The worst are its only two of transition metals: Ti(NMe2)4 with NH3 is ten million times too slow, for no known reason, and Fe(CO)4 with H2, which changes spin, 20,000 times too fast. Its 20 activation energies are off by 7 kJ/mol (42%), which missed. In that order CCSD(T), which lacks that Ti case, is off by 6%, 16%, elevenfold, eightfold and 21%. Four more cases have no calculated rate. Nearly all the rates are of silanes and germanes, and none is of Mo, W, Ru, Rh or Ir, nor of an exchange between centres, a silylation, an addition to an oxo or a transfer of O."], "members": [{"member": "Rh(EtCp)(CO)2 + PH3 → Rh(PH2)(CO)2 + EtCpH (EtCp is ethylcyclopentadienyl, C7H9)", "ωB97M-V": 145.6, "PW6B95-D3(BJ)": 140.1, "PBE0-D3(BJ)": 133.1, "r²SCAN-D4": 137.1}, {"member": "Rh(EtCp)(chd) + PH3 → Rh(PH2)(chd) + EtCpH (EtCp is ethylcyclopentadienyl, C7H9) (chd is 1,3-cyclohexadiene, C6H8)", "ωB97M-V": 179.2, "PW6B95-D3(BJ)": 171.8, "PBE0-D3(BJ)": 164.3, "r²SCAN-D4": 161.0}], "agreement": {"margin": 4.0, "all methods": {"on_each_member's_sign": {"agree": 2, "disagree": 0}, "on_each_pair's_order": {"agree": 1, "disagree": 0}}, "PW6B95-D3(BJ) against ωB97M-V": {"on_each_member's_sign": {"agree": 2, "disagree": 0}, "on_each_pair's_order": {"agree": 1, "disagree": 0}, "mean_difference": -6.45, "mean_absolute_difference_as_percent_of_the_mean_size": 4.0, "mean_absolute_difference_in_changes_between_members_as_percent_of_their_mean_size": 5.7}, "PBE0-D3(BJ) against ωB97M-V": {"on_each_member's_sign": {"agree": 2, "disagree": 0}, "on_each_pair's_order": {"agree": 1, "disagree": 0}, "mean_difference": -13.7, "mean_absolute_difference_as_percent_of_the_mean_size": 8.4, "mean_absolute_difference_in_changes_between_members_as_percent_of_their_mean_size": 7.1}, "r²SCAN-D4 against ωB97M-V": {"on_each_member's_sign": {"agree": 2, "disagree": 0}, "on_each_pair's_order": {"agree": 1, "disagree": 0}, "mean_difference": -13.3, "mean_absolute_difference_as_percent_of_the_mean_size": 8.2, "mean_absolute_difference_in_changes_between_members_as_percent_of_their_mean_size": 28.9}}}, {"quantity": "the enthalpy of the fastest path's highest saddle over the free reactants at 298 K, in kJ/mol", "methods_and_checks": ["Single points in def2-TZVPD in PySCF, on ωB97X-D3(BJ) structures (or in a few cases ωB97X-V's) that the learned potential OrbMol-v2 proposed, with harmonic thermal terms. Each is one reaction of free molecules in the gas, which was listed by rule, and the pair may react faster in another way. Against measurements on small molecules, ωB97M-V missed three of our five marks. Its reaction enthalpies are off by 7 kJ/mol on average (8%) in 27 cases with no transition metal, which passed, and by 20 (24%) in 14 with one, which missed. Its 16 rates of abstraction are off threefold on average, which passed. Its 12 other rates are off twentyfold, and their changes between like cases by 106%, which missed. The worst are its only two of transition metals: Ti(NMe2)4 with NH3 is ten million times too slow, for no known reason, and Fe(CO)4 with H2, which changes spin, 20,000 times too fast. Its 20 activation energies are off by 7 kJ/mol (42%), which missed. In that order CCSD(T), which lacks that Ti case, is off by 6%, 16%, elevenfold, eightfold and 21%. Four more cases have no calculated rate. Nearly all the rates are of silanes and germanes, and none is of Mo, W, Ru, Rh or Ir, nor of an exchange between centres, a silylation, an addition to an oxo or a transfer of O."], "members": [{"member": "Rh(EtCp)(CO)2 + PH3 → Rh(PH2)(CO)2 + EtCpH (EtCp is ethylcyclopentadienyl, C7H9)", "ωB97M-V": 98.9, "PW6B95-D3(BJ)": 90.3, "PBE0-D3(BJ)": 64.6, "r²SCAN-D4": 64.5}, {"member": "Rh(EtCp)(chd) + PH3 → Rh(PH2)(chd) + EtCpH (EtCp is ethylcyclopentadienyl, C7H9) (chd is 1,3-cyclohexadiene, C6H8)", "ωB97M-V": 127.0, "PW6B95-D3(BJ)": 116.1, "PBE0-D3(BJ)": 91.4, "r²SCAN-D4": 81.7}], "agreement": {"margin": 4.0, "all methods": {"on_each_member's_sign": {"agree": 2, "disagree": 0}, "on_each_pair's_order": {"agree": 1, "disagree": 0}}, "PW6B95-D3(BJ) against ωB97M-V": {"on_each_member's_sign": {"agree": 2, "disagree": 0}, "on_each_pair's_order": {"agree": 1, "disagree": 0}, "mean_difference": -9.75, "mean_absolute_difference_as_percent_of_the_mean_size": 8.6, "mean_absolute_difference_in_changes_between_members_as_percent_of_their_mean_size": 8.2}, "PBE0-D3(BJ) against ωB97M-V": {"on_each_member's_sign": {"agree": 2, "disagree": 0}, "on_each_pair's_order": {"agree": 1, "disagree": 0}, "mean_difference": -35.0, "mean_absolute_difference_as_percent_of_the_mean_size": 30.9, "mean_absolute_difference_in_changes_between_members_as_percent_of_their_mean_size": 4.6}, "r²SCAN-D4 against ωB97M-V": {"on_each_member's_sign": {"agree": 2, "disagree": 0}, "on_each_pair's_order": {"agree": 1, "disagree": 0}, "mean_difference": -39.9, "mean_absolute_difference_as_percent_of_the_mean_size": 35.3, "mean_absolute_difference_in_changes_between_members_as_percent_of_their_mean_size": 38.8}}}]}